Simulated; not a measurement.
{"property": "segregation of a dopant, solute or vacancy to a planar fault", "host": "RhAl", "host_structure": "B2", "fault": "antiphase boundary on (1 1 0), with a shift of 1/2[1 -1 1]", "guest": "Pt on a site of Al", "series": ["Guests on sites of Al at the antiphase boundary on (1 1 0), with a shift of 1/2[1 -1 1] in B2 RhAl"], "definition": "A segregation energy is that of the cell with the guest at a site, less that with it at the reference, 11.6 Å from the fault's middle. A negative one means that the fault binds the guest. As the clean fault relaxed, its two sides moved 0.8 Å sideways from the ideal structure's.", "method": "r²SCAN, with plane waves and PAW, in a fixed periodic cell of 132 sites, in which the faults lie 23 Å apart and the guest 8.4 Å from its images. The learned potential PET-MAD, which knows no charge, relaxed 15 starts, with the guest or its neighbours pushed off each site. r²SCAN relaxed every atom, from each ideal site, keeping each start's symmetry. The plane waves faded out smoothly about a cutoff of 570 eV, with Gaussian smearing of 0.2 eV, and energies are taken to zero width. It was relaxed on 3×3×1 k-points, and its energy is on 9×8×2. The DFT code's search for lower electronic states ran on each final structure, on the coarser mesh, and included magnetic ones. PBEsol and RPBE repeated the main sites as single points on r²SCAN's structures, at 360 and 360 eV. The structures were scaled by 0.998 for PBEsol and 1.014 for RPBE, which brings the pure host to that functional's own volume. There is no spin–orbit coupling, and no vibration or temperature. Neighbours are listed out to 3.15 Å, or to 1.22 times the nearest one's distance if that is more.", "known_errors": "These segregation energies haven't been checked against measurements. Wider or longer cells, or denser k-meshes, moved the energies of ten substitutional solutes in nonmagnetic elemental metals by 0.005 eV (5%) on average, and at most by 0.02. Larger cells weren't tried in compounds. A search with three times the starts and no symmetry changed one of 13 cases drawn at random, none of them an interstitial, by over 0.01 eV. That was Ni in TiN, by 0.06, which can leave its site in several directions. A metal's expansion is an estimate, corrected by the finer mesh's stress and a guessed stiffness, and can differ by 0.05 Å from its relaxed structure's.", "doubts": ["Some of these results are doubtful; see the notes after them."], "segregation_energy_on_the_site_nearest_the_fault's_middle_eV": {"r2SCAN": -0.256, "PBEsol": -0.18, "RPBE": -0.153}, "agreement": "The methods agree on the sign. They span 0.103, or 52% of their mean size.", "sites": [{"height_ang": 1.07, "segregation_energy_eV": {"r2SCAN": -0.256, "PBEsol": -0.18, "RPBE": -0.153}, "r2SCAN": {"without_the_guest": {"neighbours_ang": "1 Rh at 2.560, 2 Rh at 2.568, 2 Rh at 2.594, 2 Rh at 2.648, 2 Al at 2.847, 1 Al at 2.946, 2 Al at 2.979, 1 Al at 3.026", "bader_charge_e": 2.0}, "neighbours_ang": "1 Rh at 2.583, 2 Al at 2.623, 2 Rh at 2.649, 2 Rh at 2.691, 2 Rh at 2.827, 1 Al at 2.930, 1 Al at 2.940, 1 Al at 3.086, 1 Al at 3.139", "move_off_the_site_ang": 0.21, "bader_charge_e": -1.03, "segregation_on_the_coarser_mesh_eV": -0.29}}, {"height_ang": 3.18, "segregation_energy_eV": {"r2SCAN": 0.262, "PBEsol": 0.225, "RPBE": 0.263}, "r2SCAN": {"without_the_guest": {"neighbours_ang": "2 Rh at 2.518, 4 Rh at 2.580, 2 Rh at 2.621, 1 Al at 2.946, 2 Al at 2.979, 1 Al at 2.987, 1 Al at 3.003, 1 Al at 3.026", "bader_charge_e": 2.14}, "neighbours_ang": "2 Rh at 2.606, 2 Rh at 2.643, 2 Rh at 2.651, 2 Rh at 2.686, 1 Al at 2.886, 3 Al at 2.947, 1 Al at 2.970, 1 Al at 3.013", "move_off_the_site_ang": 0.01, "bader_charge_e": -0.69, "segregation_on_the_coarser_mesh_eV": 0.217}}, {"height_ang": 5.31, "segregation_energy_eV": {"r2SCAN": 0.322}, "r2SCAN": {"without_the_guest": {"neighbours_ang": "2 Rh at 2.539, 4 Rh at 2.580, 2 Rh at 2.595, 3 Al at 2.979, 2 Al at 2.986, 1 Al at 3.003", "bader_charge_e": 2.15}, "neighbours_ang": "2 Rh at 2.641, 4 Rh at 2.655, 2 Rh at 2.659, 1 Al at 2.899, 1 Al at 2.918, 2 Al at 2.934, 1 Al at 2.979, 1 Al at 3.002", "move_off_the_site_ang": 0.03, "bader_charge_e": -0.74, "segregation_on_the_coarser_mesh_eV": 0.28}}, {"height_ang": 9.53, "segregation_energy_eV": {"r2SCAN": 0.039}, "r2SCAN": {"without_the_guest": {"neighbours_ang": "2 Rh at 2.570, 6 Rh at 2.580, 5 Al at 2.979, 1 Al at 2.984", "bader_charge_e": 2.15}, "neighbours_ang": "6 Rh at 2.662, 2 Rh at 2.665, 4 Al at 2.926, 2 Al at 2.942", "move_off_the_site_ang": 0.01, "bader_charge_e": -0.77, "segregation_on_the_coarser_mesh_eV": 0.02}}, {"height_ang": 11.64, "role": "the reference", "stands_at_eV": 0.0, "r2SCAN": {"without_the_guest": {"neighbours_ang": "8 Rh at 2.579, 6 Al at 2.979", "bader_charge_e": 2.15}, "neighbours_ang": "8 Rh at 2.664, 2 Al at 2.924, 4 Al at 2.933", "move_off_the_site_ang": 0.0, "bader_charge_e": -0.78}}], "relaxation_volume_at_the_reference_from_the_cell's_pressure_r2SCAN_ang3": 4.2, "clean_fault_r2SCAN": {"energy_mJ_per_m2": 744, "expansion_along_the_normal_ang": 0.2, "volume_for_each_site_ang3": 13.33}, "perfect_crystal_r2SCAN": {"space_group": "Pm-3m (221)", "unstrained_cell_to_which_the_indices_refer": {"a_ang": 2.979, "b_ang": 2.979, "c_ang": 2.979, "alpha": 90.0, "beta": 90.0, "gamma": 90.0}, "bulk_modulus_at_fixed_shape_and_sites_GPa": 213}, "structures_r2SCAN": {"about": "The atoms are those nearest the guest, in Å from it, with z along the fault's normal.", "cell_ang": [[0.0, 8.425, 0.0], [-8.936, 0.0, 0.0], [-1.489, 0.828, 23.366]], "at_a_height_of_1.07_ang": ["Pt 0.000 0.000 0.000", "Rh 0.005 1.322 -2.219", "Al -1.459 -0.891 -1.987", "Al 1.467 -0.888 -1.986", "Rh -1.529 -2.137 0.325", "Rh 1.536 -2.136 0.322", "Rh -1.494 2.220 0.268", "Rh 1.501 2.219 0.268", "Rh 1.497 -0.025 2.398", "Rh -1.491 -0.024 2.403", "Al -2.923 0.049 0.207", "Al 2.932 0.050 0.206", "Al 0.003 2.065 2.294", "Al 0.004 -2.116 2.318", "Rh 0.005 -3.025 -2.114", "Rh -2.949 1.197 -2.104", "Rh 2.960 1.197 -2.106", "Al 0.005 -4.165 0.208", "Al -1.511 3.352 -2.041", "Al 1.518 3.352 -2.040", "Rh 0.004 -0.835 -4.208", "Al -2.970 2.090 2.312", "Al 2.977 2.090 2.313", "Al -2.984 -2.128 2.332", "Al 2.990 -2.127 2.332", "Al 0.004 -0.027 4.445", "Al -1.500 1.271 -4.173", "Al 1.508 1.271 -4.173", "Rh -2.984 -3.011 -2.115", "Rh 2.994 -3.011 -2.115"], "at_the_reference": ["Pt 0.000 0.000 0.000", "Rh 1.535 -2.176 0.000", "Rh 1.535 2.176 -0.001", "Rh -1.535 -2.176 0.001", "Rh -1.535 2.176 0.000", "Rh 1.534 0.000 2.178", "Rh -1.534 0.000 -2.178", "Rh -1.534 0.000 2.182", "Rh 1.534 0.000 -2.182", "Al 2.924 0.000 0.000", "Al -2.924 0.000 0.000", "Al 0.000 -2.071 -2.077", "Al 0.000 2.071 2.076", "Al 0.000 -2.071 2.077", "Al 0.000 2.071 -2.077", "Al 0.000 4.213 0.000", "Al 2.980 -2.110 -2.116", "Al 2.980 2.110 2.115", "Al -2.980 -2.110 -2.115", "Al -2.980 2.110 2.116", "Al 2.981 -2.110 2.116", "Al 2.980 2.110 -2.116", "Al -2.980 -2.110 2.116", "Al -2.981 2.110 -2.116", "Al 0.000 -0.001 4.236", "Al 0.000 0.001 -4.236"]}, "notes_on_the_results": {"doubts": ["The two farthest sites differ by 0.039 eV, or 12% of the largest energy near the fault, so the reference is that uncertain."]}, "run_times": ["r²SCAN relaxation of the perfect crystal, in the DFT code (2 atoms): 13 s on 8 vCPUs (AMD EPYC).", "a search of a boundary's structures on the learned potential PET-MAD (22 atoms): 45 s on 16 vCPUs (AMD EPYC).", "r²SCAN relaxation of a fault, with single points of it and of the perfect crystal, in the DFT code (22 atoms): 514 s on 16 vCPUs (AMD EPYC).", "a search of a guest's sites and forms on the learned potential PET-MAD (132 atoms): 61 s on 16 vCPUs (AMD EPYC).", "r²SCAN runs of the wide cell without a guest, in the DFT code, 2 runs (132 atoms): 329 to 1,605 s each on 16 vCPUs (AMD EPYC, Intel Xeon).", "r²SCAN relaxation and single point of a guest at one site, in the DFT code, 4 runs (132 atoms): 899 to 1,613 s each on 32 vCPUs (AMD EPYC 9755, Intel Xeon).", "r²SCAN relaxation and single point of a guest at one site, in the DFT code (132 atoms): 1,825 s on 16 vCPUs (Intel Xeon 6975P-C).", "PBEsol search for the perfect crystal's volume, in the DFT code (2 atoms): 5 s on 8 vCPUs (AMD EPYC).", "PBEsol single points on r²SCAN's structures, in the DFT code, 3 runs (132 atoms): 368 to 987 s each on 16 vCPUs (Intel Xeon 6975P-C, Intel Xeon Platinum 8488C).", "RPBE search for the perfect crystal's volume, in the DFT code (2 atoms): 7 s on 8 vCPUs (AMD EPYC).", "RPBE single points on r²SCAN's structures, in the DFT code, 3 runs (132 atoms): 648 to 727 s each on 16 vCPUs (Intel Xeon 6975P-C)."]}